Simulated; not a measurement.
{"material": "I-42m NiSi₃P₄(100) on P4/nmm SnO(001)", "family": "junctions of semiconductors and insulators", "design": {"substrate": "SnO", "film": "NiSi3P4", "fit": 1}, "method": "One abrupt interface between two stoichiometric slabs in vacuum, at 0 K, with the film strained to the substrate. Indices are on the axes of each space group's standard setting. Each crystal was relaxed beforehand in r²SCAN+rVV10 in VASP. The learned potential PET-MAD ranked its faces and endings, and with D3 chose the arrangement, and but for magnetic metals and some other magnets set the film's thinning and inner displacements and each slab's far face, which DFT holds as they are. r²SCAN+rVV10 in our DFT code (PAW, 480 eV, dipole correction) relaxed up to 6 Å on each side of the interface, and the same atoms of each slab alone, for up to three pairs of endings. The values are those of the pair with the highest work of separation less the cost of its two cuts, which is the potential's less what the bare slabs gain in DFT. Band edges are those of the unstrained bulk crystals in HSE06, plus any spin–orbit shift from r²SCAN in VASP, lined up by the atoms' potentials in each slab's middle, and followed to the interface along any field there.", "check_against_measurements": {"summary": "The valence offsets were compared with published measurements on 103 pairs, whatever face was measured, and the conduction offsets on 40, many of them derived from measured gaps. They were 0.91 and 0.93 eV off (root mean square). Half of the valence offsets were within 0.38 eV, but 19 missed by over 1 eV, and the worst by 3.9 eV. Sorted afterwards, those with a face that is said to be made neutral by a partly filled plane, or with a warning of a field, did no better than predicting no change, and those with a gap of over 6 eV were about 1.2 eV off. The work and the dipole are unchecked. About a fifth of the library was added after this comparison: most of its magnets, ordered alloys and semimetals, every crystal of over 24 atoms, and those with Pr, Nd or a noble gas.", "properties": {"valence offset": {"bar": "missed, with a mean error in a change of 0.92 eV, against a bar of 0.35 and 1.76 for predicting no change", "least_change_taken_as_resolved": "0.95 eV"}, "conduction offset": {"bar": "missed, with a mean error in a change of 0.70 eV, against a bar of 0.35 and 1.42 for predicting no change", "least_change_taken_as_resolved": "0.95 eV"}}}, "warnings": ["Nothing tests how far the two crystals would react in time, or whether this interface could be grown. Other faces, endings or oxygen contents can give very different values."], "caution": "Some of these results are doubtful; see the notes after them.", "substrate": {"formula": "SnO", "space_group": "P4/nmm", "lattice_lengths_A": [3.797, 3.797, 4.771], "face": "(001)", "cells_in_the_ending": 1, "outer_planes_before_relaxing": "Sn, O₂ at 1.2 Å, Sn at 2.3 Å", "on_the_relaxed_bare_face": "each element's outermost atom lies at a depth of 0.0 Å for Sn and 1.2 Å for O", "hse06_gap_eV": 0.24, "r2scan_rvv10_gap_without_spin_orbit_coupling_eV": -0.01, "spin_orbit_coupling_included": true, "bare_ionisation_energy_eV": 4.37, "bare_electron_affinity_eV": 4.13}, "film": {"formula": "NiSi3P4", "space_group": "I-42m", "lattice_lengths_A": [5.155, 5.155, 10.338], "face": "(100)", "cells_in_the_ending": 1, "outer_planes_before_relaxing": "P₂, NiSi₃ at 1.3 Å, P₄ at 2.6 Å (the cut goes through a plane of P₄, and leaves it partly filled, with P₂)", "on_the_relaxed_bare_face": "each element's outermost atom lies at a depth of 0.0 Å for P, 1.0 Å for Si and 1.3 Å for Ni", "note": "The lattice lengths are the unstrained crystal's, and the bare levels the strained film's.", "hse06_gap_eV": 0.91, "r2scan_rvv10_gap_without_spin_orbit_coupling_eV": 0.42, "spin_orbit_coupling_included": false, "bare_ionisation_energy_eV": 5.68, "bare_electron_affinity_eV": 4.77}, "fit": "1 cell of NiSi₃P₄(100) on 4 of SnO(001), with [010] along [110], in 57.7 Å² and 152 atoms; the film is strained by +4.2% and +3.9% in the plane and −4.7% along its normal", "values": {"valence_offset_eV": -0.46, "conduction_offset_eV": 0.22, "work_of_separation_J_per_m2": 0.57, "shortest_distance_across_A": 2.58, "interface_dipole_eV": 0.86, "alignment": "straddling (type I), with the lower conduction edge in SnO and the higher valence edge in SnO"}, "standard_errors": {}, "definitions": {"valence_offset_eV": "The film's valence edge less the substrate's.", "conduction_offset_eV": "The film's conduction edge less the substrate's.", "work_of_separation_J_per_m2": "The energy to part the interface into two relaxed slabs, with the film still strained.", "shortest_distance_across_A": "The shortest distance between an atom of the substrate and one of the film.", "interface_dipole_eV": "How far joining raises the film's levels against the substrate's, from where a common vacuum level puts them."}, "search": ["the learned potential PET-MAD, with D3's dispersion, relaxed 32 placings of 2 pairs of endings, and has a work of separation of 0.61 J/m² for this one", "SnO ends, before relaxing and in one cell of its face, in Sn, O₂ at 1.2 Å, Sn at 2.3 Å", "NiSi₃P₄ ends, before relaxing and in one cell of its face, in P₂, NiSi₃ at 1.3 Å, P₄ at 2.6 Å (the cut goes through a plane of P₄, and leaves it partly filled, with P₂)"], "other_endings": ["in the same DFT with NiSi₃P₄ ending in another arrangement of the same planes, which ranks 0.16 J/m² behind: valence offset −0.21 eV, conduction offset +0.46 eV, dipole +0.85 eV and work of separation 0.39 J/m², with a bare ionisation energy of 5.43 eV for NiSi₃P₄ and Ni–Sn nearest across (its joined cell's furthest atom, of O, moved 1.01 Å; less sure, for charge in r²SCAN's own bands, states deep in a bare slab's gap and a rearranged bare slab)"], "bonding": "shortest distance across 2.58 Å (P–Sn, the film's atom first); contacts within 1.17 times their covalent radii and 0.7 Å of both atoms' shortest: P–Sn 6.9 per nm² at 2.58–2.68 Å, Ni–Sn 3.5 per nm² at 2.68–2.81 Å", "structure": {"cell_A": [[3.797, 3.797, 0.0], [-7.594, 7.594, 0.0], [0.0, 0.0, 60.48]], "symbols": "Sn O O Sn Sn O O Sn Sn O O Sn Sn O O Sn Sn O O Sn Sn O O Sn Sn O O Sn Sn O O Sn Sn O O Sn Sn O O Sn Sn O O Sn Sn O O Sn Sn O O Sn Sn O O Sn Sn O O Sn Sn O O Sn Sn O O Sn Sn O O Sn Sn O O Sn Sn O O Sn P P Ni Si Si Si P P P P Ni Si Si Si P P P P Ni Si Si Si P P P P Ni Si Si Si P P P P Ni Si Si Si P P P P Ni Si Si Si P P P P Ni Si Si Si P P P P Ni Si Si Si P P P P Ni Si Si Si P P", "substrate_atoms": 80, "positions_from_the_learned_potential_A": [[-3.8, 5.7, 7.74], [-0.01, 7.6, 8.9], [-1.9, 5.7, 8.9], [-1.9, 3.8, 10.05], [-3.8, 5.7, 12.64], [-3.8, 3.8, 13.79], [-1.9, 5.7, 13.79], [-1.9, 3.8, 14.95], [-3.8, 5.7, 17.41], [-3.8, 3.8, 18.57], [-1.9, 5.7, 18.57], [-1.9, 3.8, 19.72], [-3.8, 5.7, 22.18], [-3.8, 3.8, 23.34], [-1.9, 5.7, 23.34], [-1.9, 3.8, 24.49], [-3.66, 5.7, 27.28], [-0.09, 7.56, 28.41], [-1.64, 5.13, 27.84], [-1.8, 3.58, 29.19], [-3.8, 9.5, 7.74], [-3.8, 7.6, 8.9], [-1.9, 9.5, 8.9], [-1.9, 7.6, 10.05], [-3.8, 9.49, 12.64], [-3.8, 7.59, 13.79], [-5.7, 5.7, 13.79], [-1.9, 7.59, 14.95], [-3.8, 9.49, 17.41], [-3.8, 7.59, 18.57], [-5.7, 5.7, 18.57], [-1.9, 7.59, 19.72], [-3.8, 9.49, 22.18], [-3.8, 7.59, 23.34], [-5.7, 5.7, 23.34], [-1.9, 7.59, 24.49], [-3.77, 9.38, 27.52], [-3.35, 7.34, 28.74], [-5.63, 5.76, 28.57], [-1.6, 7.78, 29.87], [-0.0, 1.9, 7.74], [3.79, 3.8, 8.9], [1.89, 1.9, 8.9], [-5.7, 7.6, 10.05], [0.0, 1.9, 12.64], [0.0, 0.0, 13.79], [1.9, 1.9, 13.79], [-5.7, 7.59, 14.95], [0.0, 1.9, 17.41], [0.0, 0.0, 18.57], [1.9, 1.9, 18.57], [-5.7, 7.59, 19.72], [0.0, 1.9, 22.18], [0.0, 0.0, 23.34], [1.9, 1.9, 23.34], [-5.7, 7.59, 24.49], [0.01, 1.43, 27.48], [3.32, 3.52, 28.69], [-5.57, 8.83, 28.71], [-5.17, 7.24, 29.99], [-0.0, 5.7, 7.74], [-0.01, 3.8, 8.9], [1.89, 5.7, 8.9], [1.89, 3.8, 10.05], [-0.0, 5.7, 12.64], [0.0, 3.8, 13.79], [-1.9, 1.9, 13.79], [1.9, 3.8, 14.95], [-0.0, 5.7, 17.41], [0.0, 3.8, 18.57], [-1.9, 1.9, 18.57], [1.9, 3.8, 19.72], [-0.0, 5.7, 22.18], [0.0, 3.8, 23.34], [-1.9, 1.9, 23.34], [1.9, 3.8, 24.49], [0.01, 5.93, 26.83], [0.17, 3.08, 28.88], [-2.01, 2.03, 27.86], [1.86, 2.89, 30.09], [-0.71, 3.15, 52.74], [-3.0, 3.27, 52.68], [-3.87, 4.65, 51.2], [-0.24, 1.28, 51.41], [-4.03, 10.03, 51.86], [0.02, 5.2, 51.62], [-2.02, 9.43, 50.6], [-2.03, 5.55, 50.58], [1.72, 5.18, 50.04], [1.74, 1.8, 50.33], [1.71, 3.41, 48.83], [-1.97, 7.49, 49.34], [-2.21, 3.57, 49.32], [-5.69, 7.44, 49.22], [-0.26, 3.58, 47.98], [-3.88, 11.19, 47.99], [-3.82, 7.34, 47.91], [-0.18, 7.48, 47.89], [-3.92, 5.5, 46.73], [-0.12, 1.7, 46.73], [-3.93, 9.3, 46.72], [-0.11, 5.5, 46.73], [-1.95, 9.29, 45.55], [-2.09, 5.5, 45.55], [1.79, 5.43, 45.44], [1.76, 1.77, 45.44], [1.78, 3.6, 44.27], [-2.02, 7.4, 44.27], [-2.03, 3.6, 44.26], [-5.81, 7.39, 44.27], [-0.05, 3.59, 43.1], [-3.99, 11.2, 43.1], [-3.9, 7.33, 42.98], [-0.14, 7.47, 42.98], [-3.92, 5.5, 41.81], [-0.12, 1.7, 41.82], [-3.93, 9.3, 41.81], [-0.11, 5.5, 41.81], [-1.95, 9.29, 40.64], [-2.09, 5.5, 40.64], [1.79, 5.43, 40.53], [1.76, 1.77, 40.53], [1.78, 3.6, 39.36], [-2.02, 7.4, 39.36], [-2.03, 3.6, 39.35], [-5.81, 7.39, 39.36], [-0.05, 3.59, 38.18], [-3.99, 11.2, 38.18], [-3.9, 7.33, 38.07], [-0.14, 7.47, 38.07], [-3.92, 5.5, 36.9], [-0.12, 1.7, 36.9], [-3.93, 9.3, 36.89], [-0.11, 5.5, 36.9], [-1.95, 9.28, 35.73], [-2.09, 5.52, 35.75], [1.78, 5.43, 35.61], [-5.81, 9.37, 35.63], [1.86, 3.59, 34.47], [-2.08, 7.39, 34.44], [-2.07, 3.63, 34.47], [-5.77, 7.42, 34.43], [-0.06, 3.53, 33.42], [-3.89, 11.22, 33.26], [-3.91, 7.39, 33.1], [-0.2, 7.5, 33.17], [-4.24, 5.47, 31.8], [-0.06, 1.75, 31.95], [-3.39, 9.42, 31.83], [-0.22, 5.42, 32.18], [-2.11, 5.44, 30.95], [1.67, 5.4, 30.94]], "relaxed_positions_A": [[-3.8, 5.7, 7.74], [-0.01, 7.6, 8.9], [-1.9, 5.7, 8.9], [-1.9, 3.8, 10.05], [-3.8, 5.7, 12.64], [-3.8, 3.8, 13.79], [-1.9, 5.7, 13.79], [-1.9, 3.8, 14.95], [-3.8, 5.7, 17.41], [-3.8, 3.8, 18.57], [-1.9, 5.7, 18.57], [-1.9, 3.8, 19.72], [-3.8, 5.7, 22.18], [-3.8, 3.8, 23.34], [-1.9, 5.7, 23.34], [-1.9, 3.8, 24.49], [-3.69, 5.76, 27.25], [-0.11, 7.59, 28.38], [-1.67, 5.17, 27.82], [-1.83, 3.61, 29.16], [-3.8, 9.5, 7.74], [-3.8, 7.6, 8.9], [-1.9, 9.5, 8.9], [-1.9, 7.6, 10.05], [-3.8, 9.49, 12.64], [-3.8, 7.59, 13.79], [-5.7, 5.7, 13.79], [-1.9, 7.59, 14.95], [-3.8, 9.49, 17.41], [-3.8, 7.59, 18.57], [-5.7, 5.7, 18.57], [-1.9, 7.59, 19.72], [-3.8, 9.49, 22.18], [-3.8, 7.59, 23.34], [-5.7, 5.7, 23.34], [-1.9, 7.59, 24.49], [-3.76, 9.41, 27.48], [-3.36, 7.41, 28.69], [-5.63, 5.82, 28.51], [-1.61, 7.83, 29.85], [-0.0, 1.9, 7.74], [3.79, 3.8, 8.9], [1.89, 1.9, 8.9], [-5.7, 7.6, 10.05], [0.0, 1.9, 12.64], [0.0, 0.0, 13.79], [1.9, 1.9, 13.79], [-5.7, 7.59, 14.95], [0.0, 1.9, 17.41], [0.0, 0.0, 18.57], [1.9, 1.9, 18.57], [-5.7, 7.59, 19.72], [0.0, 1.9, 22.18], [0.0, 0.0, 23.34], [1.9, 1.9, 23.34], [-5.7, 7.59, 24.49], [-0.02, 1.48, 27.41], [3.36, 3.57, 28.63], [-5.56, 8.9, 28.62], [-5.22, 7.3, 29.95], [-0.0, 5.7, 7.74], [-0.01, 3.8, 8.9], [1.89, 5.7, 8.9], [1.89, 3.8, 10.05], [0.0, 5.7, 12.64], [0.0, 3.8, 13.79], [-1.9, 1.9, 13.79], [1.9, 3.8, 14.95], [0.0, 5.7, 17.41], [0.0, 3.8, 18.57], [-1.9, 1.9, 18.57], [1.9, 3.8, 19.72], [0.0, 5.7, 22.18], [0.0, 3.8, 23.34], [-1.9, 1.9, 23.34], [1.9, 3.8, 24.49], [-0.02, 5.94, 26.83], [0.15, 3.14, 28.79], [-2.04, 2.04, 27.85], [1.84, 2.96, 29.99], [-0.69, 3.11, 52.79], [-2.98, 3.23, 52.74], [-3.85, 4.61, 51.25], [-0.22, 1.24, 51.46], [-4.01, 9.98, 51.91], [0.05, 5.16, 51.67], [-1.99, 9.38, 50.65], [-2.01, 5.51, 50.63], [1.74, 5.14, 50.09], [1.76, 1.76, 50.38], [1.74, 3.36, 48.88], [-1.94, 7.45, 49.39], [-2.19, 3.53, 49.37], [-5.66, 7.39, 49.27], [-0.24, 3.54, 48.03], [-3.86, 11.15, 48.04], [-3.8, 7.29, 47.97], [-0.16, 7.44, 47.94], [-3.9, 5.46, 46.78], [-0.1, 1.66, 46.78], [-3.9, 9.26, 46.77], [-0.09, 5.45, 46.78], [-1.93, 9.24, 45.61], [-2.07, 5.46, 45.6], [1.82, 5.39, 45.49], [1.78, 1.73, 45.49], [1.8, 3.56, 44.32], [-2.0, 7.35, 44.33], [-2.0, 3.56, 44.32], [-5.79, 7.35, 44.32], [-0.03, 3.55, 43.15], [-3.96, 11.16, 43.15], [-3.88, 7.29, 43.04], [-0.12, 7.43, 43.04], [-3.9, 5.46, 41.86], [-0.1, 1.66, 41.87], [-3.9, 9.26, 41.86], [-0.09, 5.45, 41.86], [-1.93, 9.24, 40.69], [-2.07, 5.46, 40.69], [1.82, 5.39, 40.58], [1.78, 1.73, 40.58], [1.8, 3.56, 39.41], [-2.0, 7.35, 39.41], [-2.0, 3.56, 39.4], [-5.79, 7.35, 39.41], [-0.03, 3.55, 38.24], [-3.96, 11.16, 38.23], [-3.88, 7.29, 38.12], [-0.12, 7.43, 38.12], [-3.9, 5.46, 36.95], [-0.1, 1.66, 36.96], [-3.9, 9.26, 36.94], [-0.09, 5.45, 36.95], [-1.93, 9.24, 35.74], [-2.08, 5.48, 35.77], [1.81, 5.37, 35.65], [-5.79, 9.34, 35.66], [1.86, 3.55, 34.45], [-2.06, 7.35, 34.45], [-2.05, 3.57, 34.49], [-5.77, 7.39, 34.45], [-0.05, 3.48, 33.38], [-3.88, 11.18, 33.25], [-3.91, 7.31, 33.09], [-0.18, 7.45, 33.17], [-4.22, 5.44, 31.8], [-0.04, 1.71, 31.9], [-3.41, 9.36, 31.83], [-0.23, 5.39, 32.16], [-2.13, 5.47, 30.93], [1.68, 5.41, 30.92]], "largest_force_eV_per_A": 0.062}, "notes_on_the_results": {"known_limit": "Our DFT code often warns that a k-mesh, which is shifted off Γ, lacks the crystal's symmetry. For 107 bulk crystals with that warning, the HSE06 gaps were within 0.1 eV of VASP's. Its effect on the slabs is untested. ", "warnings": ["r²SCAN all but closes SnO's gap, so its edges are less sure.", "The slab of NiSi₃P₄ carries a field, by which its levels are put 0.12 eV lower at the interface than in its middle. The values are less sure for that.", "Alone, the slab of NiSi₃P₄ has states deep in its gap, as a face that isn't fully reconstructed does. Its bare levels, the dipole and the work may therefore be far from a real surface's, and so may the line-up where the crystals hardly bond.", "Alone, the slab of NiSi₃P₄ has rearranged, moving an atom of Si by 1.3 Å. Its bare levels are that slab's, and the work is measured against it."]}, "run_times": ["structure search with the learned potential PET-MAD and D3 (152 atoms): 625 s on 16 vCPUs (AMD EPYC).", "r²SCAN+rVV10 potentials and edges of a bulk crystal in our DFT code, 2 runs (4 to 8 atoms): 7 s each on 16 vCPUs (Intel Xeon).", "HSE06 band edges of a bulk crystal in our DFT code, 2 runs (4 to 8 atoms): 8 s each on 16 vCPUs (AMD EPYC).", "r²SCAN+rVV10 relaxation of a slab in our DFT code, 5 runs (72 to 152 atoms): 94 to 1,373 s each on 16 vCPUs (AMD EPYC, Intel Xeon).", "r²SCAN+rVV10 single point of a slab in our DFT code, 5 runs (72 to 152 atoms): 22 to 279 s each on 16 vCPUs (AMD EPYC, Intel Xeon)."]}